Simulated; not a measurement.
{"material": "I-42d AgAlS₂(101) on Pm-3m SrZrO₃(100)", "family": "junctions of semiconductors and insulators", "design": {"substrate": "SrZrO3 Pm-3m", "film": "AgAlS2", "fit": 1}, "method": "One abrupt interface between two stoichiometric slabs in vacuum, at 0 K, with the film strained to the substrate. Indices are on the axes of each space group's standard setting. Each crystal was relaxed beforehand in r²SCAN+rVV10 in VASP. The learned potential PET-MAD ranked its faces and endings, and with D3 chose the arrangement, and but for magnetic metals and some other magnets set the film's thinning and inner displacements and each slab's far face, which DFT holds as they are. r²SCAN+rVV10 in our DFT code (PAW, 480 eV, dipole correction) relaxed up to 6 Å on each side of the interface, and the same atoms of each slab alone, for up to three pairs of endings. The values are those of the pair with the highest work of separation less the cost of its two cuts, which is the potential's less what the bare slabs gain in DFT. Band edges are those of the unstrained bulk crystals in HSE06, plus any spin–orbit shift from r²SCAN in VASP, lined up by the atoms' potentials in each slab's middle, and followed to the interface along any field there.", "check_against_measurements": {"summary": "The valence offsets were compared with published measurements on 103 pairs, whatever face was measured, and the conduction offsets on 40, many of them derived from measured gaps. They were 0.91 and 0.93 eV off (root mean square). Half of the valence offsets were within 0.38 eV, but 19 missed by over 1 eV, and the worst by 3.9 eV. Sorted afterwards, those with a face that is said to be made neutral by a partly filled plane, or with a warning of a field, did no better than predicting no change, and those with a gap of over 6 eV were about 1.2 eV off. The work and the dipole are unchecked. About a fifth of the library was added after this comparison: most of its magnets, ordered alloys and semimetals, every crystal of over 24 atoms, and those with Pr, Nd or a noble gas.", "properties": {"valence offset": {"bar": "missed, with a mean error in a change of 0.92 eV, against a bar of 0.35 and 1.76 for predicting no change", "least_change_taken_as_resolved": "0.95 eV"}, "conduction offset": {"bar": "missed, with a mean error in a change of 0.70 eV, against a bar of 0.35 and 1.42 for predicting no change", "least_change_taken_as_resolved": "0.95 eV"}}}, "known_limit": "Our DFT code often warns that a k-mesh, which is shifted off Γ, lacks the crystal's symmetry. For 107 bulk crystals with that warning, the HSE06 gaps were within 0.1 eV of VASP's. Its effect on the slabs is untested.", "warnings": ["Nothing tests how far the two crystals would react in time, or whether this interface could be grown. Other faces, endings or oxygen contents can give very different values."], "substrate": {"formula": "SrZrO3", "space_group": "Pm-3m", "lattice_lengths_A": [4.14, 4.14, 4.14], "face": "(100)", "cells_in_the_ending": 1, "outer_planes_before_relaxing": "ZrO₂, SrO at 2.1 Å", "on_the_relaxed_bare_face": "each element's outermost atom lies at a depth of 0.0 Å for O, 0.3 Å for Zr and 2.1 Å for Sr", "hse06_gap_eV": 4.85, "r2scan_rvv10_gap_without_spin_orbit_coupling_eV": 3.9, "spin_orbit_coupling_included": true, "bare_ionisation_energy_eV": 5.91, "bare_electron_affinity_eV": 1.06}, "film": {"formula": "AgAlS2", "space_group": "I-42d", "lattice_lengths_A": [5.707, 5.707, 10.278], "face": "(101)", "cells_in_the_ending": 1, "outer_planes_before_relaxing": "S, Al at 0.4 Å, S at 1.0 Å, Al at 1.7 Å", "on_the_relaxed_bare_face": "each element's outermost atom lies at a depth of 0.0 Å for S, 1.0 Å for Al and 2.8 Å for Ag", "note": "The lattice lengths are the unstrained crystal's, and the bare levels the strained film's.", "hse06_gap_eV": 3.19, "r2scan_rvv10_gap_without_spin_orbit_coupling_eV": 2.51, "spin_orbit_coupling_included": true, "bare_ionisation_energy_eV": 7.0, "bare_electron_affinity_eV": 3.8}, "fit": "2 cells of AgAlS₂(101) on 4 of SrZrO₃(100), with [010] along [011], in 68.6 Å² and 164 atoms; the film is strained by +2.6% and −0.4% in the plane and −1.3% along its normal", "values": {"valence_offset_eV": 1.35, "conduction_offset_eV": -0.3, "work_of_separation_J_per_m2": 1.52, "shortest_distance_across_A": 1.76, "interface_dipole_eV": 2.44, "alignment": "straddling (type I), with the lower conduction edge in AgAlS₂ and the higher valence edge in AgAlS₂"}, "standard_errors": {}, "definitions": {"valence_offset_eV": "The film's valence edge less the substrate's.", "conduction_offset_eV": "The film's conduction edge less the substrate's.", "work_of_separation_J_per_m2": "The energy to part the interface into two relaxed slabs, with the film still strained.", "shortest_distance_across_A": "The shortest distance between an atom of the substrate and one of the film.", "interface_dipole_eV": "How far joining raises the film's levels against the substrate's, from where a common vacuum level puts them."}, "search": ["the learned potential PET-MAD, with D3's dispersion, relaxed 32 placings of 4 pairs of endings, and has a work of separation of 1.50 J/m² for this one", "SrZrO₃ ends, before relaxing and in one cell of its face, in ZrO₂, SrO at 2.1 Å", "AgAlS₂ ends, before relaxing and in one cell of its face, in S, Al at 0.4 Å, S at 1.0 Å, Al at 1.7 Å"], "other_endings": ["in the same DFT with SrZrO₃ ending in SrO, ZrO₂ at 2.1 Å, which ranks 0.46 J/m² behind: valence offset −0.02 eV, conduction offset −1.68 eV, dipole +1.88 eV and work of separation 1.02 J/m², with a bare ionisation energy of 5.09 eV for SrZrO₃ and Al–O nearest across (its joined cell's furthest atom, of Al, moved 1.04 Å)", "in the same DFT with SrZrO₃ ending in SrO, ZrO₂ at 2.1 Å and AgAlS₂ ending in Ag, S at 0.6 Å, Ag at 1.2 Å, S at 2.1 Å, which ranks 0.69 J/m² behind: valence offset +0.44 eV, conduction offset −1.21 eV, dipole +2.02 eV and work of separation 0.79 J/m², with a bare ionisation energy of 5.09 eV for SrZrO₃, a bare ionisation energy of 6.66 eV for AgAlS₂ and Ag–O nearest across (its joined cell's furthest atom, of Ag, moved 2.38 Å; less sure, for a rearranged joined cell)"], "bonding": "shortest distance across 1.76 Å (Al–O, the film's atom first); contacts within 1.17 times their covalent radii and 0.7 Å of both atoms' shortest: Al–O 2.9 per nm² at 1.76–1.77 Å, S–Zr 5.8 per nm² at 2.57–3.16 Å", "structure": {"cell_A": [[4.14, 4.14, 0.0], [-8.28, 8.28, 0.0], [0.0, 0.0, 53.76]], "symbols": "Sr O Zr O O Sr O Zr O O Sr O Zr O O Sr O Zr O O Sr O Zr O O Sr O Zr O O Sr O Zr O O Sr O Zr O O Sr O Zr O O Sr O Zr O O Sr O Zr O O Sr O Zr O O Sr O Zr O O Sr O Zr O O Sr O Zr O O Sr O Zr O O Sr O Zr O O Sr O Zr O O Sr O Zr O O Sr O Zr O O Ag S Ag S Al S Al S Ag S Ag S Al S Al S Ag S Ag S Al S Al S Ag S Ag S Al S Al S Ag S Ag S Al S Al S Ag S Ag S Al S Al S Ag S Ag S Al S Al S Ag S Ag S Al S Al S", "substrate_atoms": 100, "positions_from_the_learned_potential_A": [[-4.13, 4.15, 7.68], [-2.09, 6.19, 7.37], [-2.07, 6.21, 9.39], [-4.14, 6.2, 9.45], [-2.07, 4.14, 9.45], [-0.0, 8.28, 11.58], [-2.07, 6.21, 11.52], [-2.07, 6.21, 13.58], [-4.14, 6.21, 13.58], [-2.07, 4.14, 13.58], [-4.14, 4.14, 15.65], [-2.07, 6.21, 15.65], [-2.07, 6.21, 17.72], [-4.14, 6.21, 17.72], [-2.07, 4.14, 17.72], [-4.14, 4.14, 19.79], [-2.07, 6.21, 19.79], [-2.06, 6.17, 21.85], [-4.16, 6.58, 21.96], [-2.52, 4.13, 21.65], [-4.07, 4.15, 23.87], [-2.01, 5.74, 23.9], [-2.06, 6.34, 25.83], [-4.13, 6.19, 25.44], [-1.92, 4.07, 26.57], [-4.13, 8.29, 7.68], [-2.09, 10.33, 7.37], [-2.07, 10.35, 9.39], [-4.14, 10.34, 9.45], [-2.07, 8.28, 9.45], [-4.14, 8.28, 11.58], [-2.07, 10.35, 11.52], [-2.07, 10.35, 13.58], [-4.14, 10.35, 13.58], [-2.07, 8.28, 13.58], [-4.14, 8.28, 15.65], [-2.07, 10.35, 15.65], [-2.07, 10.35, 17.72], [-4.14, 10.35, 17.72], [-2.07, 8.28, 17.72], [-4.14, 8.28, 19.79], [-2.07, 10.35, 19.79], [-2.1, 10.36, 21.84], [-4.15, 9.89, 21.65], [-1.69, 8.25, 21.97], [-4.12, 8.36, 23.86], [-2.57, 10.44, 23.88], [-6.09, 6.28, 25.81], [-4.17, 10.43, 26.67], [-2.12, 8.28, 25.47], [-8.27, 8.29, 7.68], [2.05, 2.05, 7.37], [-6.21, 10.35, 9.39], [-0.0, 2.06, 9.45], [-6.21, 8.28, 9.45], [-4.14, 12.42, 11.58], [-6.21, 10.35, 11.52], [2.07, 2.07, 13.58], [0.0, 2.07, 13.58], [-6.21, 8.28, 13.58], [0.0, 0.0, 15.65], [2.07, 2.07, 15.65], [2.07, 2.07, 17.72], [0.0, 2.07, 17.72], [-6.21, 8.28, 17.72], [0.0, 0.0, 19.79], [2.07, 2.07, 19.79], [-6.17, 10.36, 21.83], [0.03, 2.47, 21.92], [-6.63, 8.29, 21.79], [-8.22, 8.34, 23.89], [-5.83, 10.25, 23.91], [2.02, 2.11, 25.88], [0.04, 2.08, 25.58], [-6.15, 8.32, 25.72], [0.01, 4.15, 7.68], [2.05, 6.19, 7.37], [2.07, 6.21, 9.39], [-0.0, 6.2, 9.45], [2.07, 4.14, 9.45], [-0.0, 4.14, 11.58], [2.07, 6.21, 11.52], [2.07, 6.21, 13.58], [0.0, 6.21, 13.58], [2.07, 4.14, 13.58], [0.0, 4.14, 15.65], [2.07, 6.21, 15.65], [2.07, 6.21, 17.72], [0.0, 6.21, 17.72], [2.07, 4.14, 17.72], [0.0, 4.14, 19.79], [2.07, 6.21, 19.79], [-2.07, 2.1, 21.83], [0.01, 5.77, 21.83], [2.5, 4.17, 21.89], [-0.04, 4.14, 23.93], [-2.1, 2.51, 23.92], [2.02, 6.1, 25.84], [-0.0, 6.29, 25.65], [2.15, 4.17, 25.3], [0.13, 7.34, 45.92], [-1.73, 3.51, 46.39], [2.15, 5.51, 45.11], [-1.73, 6.7, 44.62], [-1.47, 4.42, 44.4], [0.68, 4.05, 43.71], [1.15, 1.93, 43.05], [-2.84, 3.85, 42.65], [1.61, 5.57, 41.87], [-0.04, 1.43, 41.21], [-2.07, 5.16, 40.59], [0.34, 4.81, 39.77], [0.49, 2.6, 39.36], [-3.59, 4.22, 38.75], [0.99, 6.24, 38.15], [-0.93, 1.94, 37.73], [-2.65, 5.75, 36.92], [-0.16, 5.69, 36.29], [-0.12, 3.21, 35.66], [-3.92, 4.93, 34.85], [0.37, 6.85, 34.44], [-1.64, 2.27, 33.83], [2.94, 4.28, 33.22], [-1.05, 6.23, 32.76], [-0.78, 3.8, 31.94], [1.74, 3.78, 31.41], [-0.45, 7.46, 30.55], [-2.1, 3.05, 29.88], [2.31, 4.96, 29.6], [-1.95, 6.52, 28.62], [-1.3, 4.34, 28.2], [0.96, 4.22, 27.98], [-6.08, 9.41, 45.92], [-3.8, 9.72, 46.39], [-4.06, 7.58, 45.11], [0.34, 0.49, 44.62], [-3.54, 10.63, 44.4], [-5.53, 6.12, 43.71], [-0.92, 8.14, 43.05], [-4.91, 10.06, 42.65], [-4.6, 7.64, 41.87], [-2.11, 7.64, 41.21], [-4.14, 11.37, 40.59], [-5.87, 6.88, 39.77], [-1.58, 8.81, 39.36], [-5.66, 10.43, 38.75], [-5.22, 8.31, 38.15], [-3.0, 8.15, 37.73], [3.56, 3.68, 36.92], [-6.37, 7.76, 36.29], [-2.19, 9.42, 35.66], [2.29, 2.86, 34.85], [-5.84, 8.92, 34.44], [-3.71, 8.48, 33.83], [-3.27, 6.35, 33.22], [-7.27, 8.2, 32.83], [-2.81, 9.92, 31.87], [-4.42, 5.8, 31.39], [-6.74, 9.58, 30.8], [-4.35, 9.19, 29.93], [-4.02, 6.99, 29.52], [0.23, 0.47, 28.8], [-3.7, 10.69, 28.35], [-5.63, 5.99, 28.32]], "relaxed_positions_A": [[-4.13, 4.15, 7.68], [-2.09, 6.19, 7.37], [-2.07, 6.21, 9.39], [-4.14, 6.2, 9.45], [-2.07, 4.14, 9.45], [0.0, 8.28, 11.58], [-2.07, 6.21, 11.52], [-2.07, 6.21, 13.58], [-4.14, 6.21, 13.58], [-2.07, 4.14, 13.58], [-4.14, 4.14, 15.65], [-2.07, 6.21, 15.65], [-2.07, 6.21, 17.72], [-4.14, 6.21, 17.72], [-2.07, 4.14, 17.72], [-4.14, 4.14, 19.79], [-2.07, 6.21, 19.79], [-2.06, 6.17, 21.85], [-4.16, 6.57, 21.96], [-2.51, 4.13, 21.64], [-4.07, 4.14, 23.87], [-2.0, 5.74, 23.9], [-2.05, 6.34, 25.83], [-4.13, 6.2, 25.43], [-1.92, 4.08, 26.58], [-4.13, 8.29, 7.68], [-2.09, 10.33, 7.37], [-2.07, 10.35, 9.39], [-4.14, 10.34, 9.45], [-2.07, 8.28, 9.45], [-4.14, 8.28, 11.58], [-2.07, 10.35, 11.52], [-2.07, 10.35, 13.58], [-4.14, 10.35, 13.58], [-2.07, 8.28, 13.58], [-4.14, 8.28, 15.65], [-2.07, 10.35, 15.65], [-2.07, 10.35, 17.72], [-4.14, 10.35, 17.72], [-2.07, 8.28, 17.72], [-4.14, 8.28, 19.79], [-2.07, 10.35, 19.79], [-2.1, 10.36, 21.84], [-4.14, 9.9, 21.64], [-1.7, 8.25, 21.97], [-4.12, 8.37, 23.86], [-2.57, 10.44, 23.87], [-6.08, 6.28, 25.81], [-4.16, 10.42, 26.67], [-2.11, 8.29, 25.47], [-8.27, 8.29, 7.68], [2.05, 2.05, 7.37], [-6.21, 10.35, 9.39], [-0.0, 2.06, 9.45], [-6.21, 8.28, 9.45], [-4.14, 12.42, 11.58], [-6.21, 10.35, 11.52], [2.07, 2.07, 13.58], [0.0, 2.07, 13.58], [-6.21, 8.28, 13.58], [0.0, 0.0, 15.65], [2.07, 2.07, 15.65], [2.07, 2.07, 17.72], [0.0, 2.07, 17.72], [-6.21, 8.28, 17.72], [0.0, 0.0, 19.79], [2.07, 2.07, 19.79], [-6.17, 10.36, 21.84], [0.03, 2.46, 21.92], [-6.61, 8.29, 21.79], [-8.21, 8.34, 23.89], [-5.84, 10.25, 23.91], [2.02, 2.11, 25.88], [0.03, 2.09, 25.59], [-6.15, 8.32, 25.71], [0.01, 4.15, 7.68], [2.05, 6.19, 7.37], [2.07, 6.21, 9.39], [-0.0, 6.2, 9.45], [2.07, 4.14, 9.45], [0.0, 4.14, 11.58], [2.07, 6.21, 11.52], [2.07, 6.21, 13.58], [0.0, 6.21, 13.58], [2.07, 4.14, 13.58], [0.0, 4.14, 15.65], [2.07, 6.21, 15.65], [2.07, 6.21, 17.72], [0.0, 6.21, 17.72], [2.07, 4.14, 17.72], [0.0, 4.14, 19.79], [2.07, 6.21, 19.79], [-2.07, 2.1, 21.84], [0.01, 5.79, 21.84], [2.48, 4.17, 21.89], [-0.04, 4.13, 23.93], [-2.09, 2.5, 23.92], [2.04, 6.1, 25.86], [0.0, 6.29, 25.64], [2.16, 4.17, 25.31], [0.13, 7.34, 45.93], [-1.73, 3.5, 46.4], [2.15, 5.51, 45.12], [-1.73, 6.69, 44.63], [-1.47, 4.42, 44.41], [0.68, 4.04, 43.72], [1.15, 1.93, 43.06], [-2.84, 3.85, 42.66], [1.61, 5.56, 41.88], [-0.04, 1.43, 41.22], [-2.07, 5.15, 40.6], [0.34, 4.81, 39.78], [0.49, 2.59, 39.37], [-3.59, 4.22, 38.76], [0.99, 6.23, 38.16], [-0.93, 1.93, 37.74], [-2.65, 5.74, 36.93], [-0.16, 5.68, 36.3], [-0.12, 3.2, 35.67], [-3.92, 4.93, 34.86], [0.37, 6.85, 34.45], [-1.64, 2.27, 33.84], [2.94, 4.28, 33.23], [-1.05, 6.23, 32.77], [-0.78, 3.79, 31.95], [1.74, 3.77, 31.42], [-0.47, 7.46, 30.56], [-2.11, 3.05, 29.88], [2.3, 4.95, 29.6], [-1.96, 6.53, 28.62], [-1.32, 4.34, 28.21], [0.95, 4.22, 27.98], [-6.08, 9.41, 45.93], [-3.8, 9.71, 46.4], [-4.06, 7.58, 45.12], [0.34, 0.48, 44.63], [-3.54, 10.62, 44.41], [-5.53, 6.11, 43.72], [-0.92, 8.14, 43.06], [-4.91, 10.06, 42.66], [-4.6, 7.63, 41.88], [-2.11, 7.64, 41.22], [-4.14, 11.36, 40.6], [-5.87, 6.88, 39.78], [-1.58, 8.8, 39.37], [-5.66, 10.43, 38.76], [-5.22, 8.3, 38.16], [-3.0, 8.14, 37.74], [3.56, 3.67, 36.93], [-6.37, 7.75, 36.3], [-2.19, 9.41, 35.67], [2.29, 2.86, 34.86], [-5.84, 8.92, 34.45], [-3.71, 8.48, 33.84], [-3.27, 6.35, 33.23], [-7.27, 8.2, 32.84], [-2.8, 9.91, 31.88], [-4.41, 5.8, 31.39], [-6.77, 9.57, 30.79], [-4.35, 9.2, 29.94], [-4.03, 7.0, 29.52], [0.21, 0.46, 28.78], [-3.69, 10.68, 28.35], [-5.62, 5.99, 28.32]], "largest_force_eV_per_A": 0.056}, "run_times": ["structure search with the learned potential PET-MAD and D3 (164 atoms): 349 s on 16 vCPUs (AMD EPYC).", "r²SCAN+rVV10 potentials and edges of a bulk crystal in our DFT code, 2 runs (5 to 8 atoms): 4 to 5 s each on 16 vCPUs (AMD EPYC).", "HSE06 band edges of a bulk crystal in our DFT code, 2 runs (5 to 8 atoms): 7 to 9 s each on 16 vCPUs (AMD EPYC).", "r²SCAN+rVV10 relaxation of a slab in our DFT code, 7 runs (64 to 164 atoms): 84 to 1,876 s each on 16 vCPUs (Intel Xeon).", "r²SCAN+rVV10 single point of a slab in our DFT code, 7 runs (64 to 164 atoms): 21 to 195 s each on 16 vCPUs (AMD EPYC)."]}